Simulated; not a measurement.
{"property": "migration barrier, by several methods", "host": "GaAs", "host_structure": "zinc-blende", "defect": "interstitial Zr", "charge": 2, "unpaired_electrons": 2, "definition": "The highest point of the lowest path that was found on which the guest can travel without end in at least one direction, counted from the defect's lowest form (a form is a relaxed local minimum), at a fixed charge and spin. As for diffusion in equilibrium, the path needn't pass through that form, though a guest that starts there has to get out of it first. The guest may take a host atom's site while that atom stays beside it (within 3.3 Å for the lowest form, unless the path has a lower one, and about 4.7 Å on the way, or 0.3 Å more in the larger cell). It leaves out the energy to form the defect, and any trapping at others. That path is r²SCAN's, for travel in all three dimensions. A rough first look in r²SCAN tried the charges +2, +1 and 0. This one was taken as the lowest of those over part of the gap. It needn't be the stable one at a given Fermi level.", "in_every_method": "The structures are r²SCAN's, in fixed supercells on the host's r²SCAN lattice, and the other methods' values are at those. A method shares the doubts of those that it builds on. There is no zero-point, thermal or spin–orbit term, and the two functionals have no added dispersion term. The number of unpaired electrons is held. A charged cell has a uniform background, and no correction, which would nearly cancel in a barrier.", "check_against_measurements": "The measured barriers were of guests and vacancies, mostly in silicon, all under 2.1 eV, and none of a halogen. RPA+ and CCSD(T) came no nearer than r²SCAN. The search can miss a lower form or path, which no later method would mend, and a measured barrier can include trapping or be along a harder direction.", "methods": [{"method": "r²SCAN", "program": "dft", "how": "Plane-wave PAW DFT, on the host's r²SCAN lattice, with the supercell fixed and all atoms free. Forms were relaxed from many starts and joined by climbing-image elastic bands, in r²SCAN at 420 eV, in 64 sites with 2×2×2 k-points. The search then went on from its low forms and hops in 216 sites with one mean-value k-point. In all it took 151 relaxations and 90 bands in r²SCAN. r²SCAN's barrier is from single points on the deciding structures, at 520 eV with 2×2×2 k-points. Those runs were made earlier, and aren't among the times below.", "known_error": "It missed 20 measured barriers in covalent semiconductors by 0.11 eV on average (at worst 0.75 too low).", "doubts": ["Some of these results are doubtful; see the notes after them."], "barrier_eV": 1.81, "notes_on_the_results": {"doubts": ["The search reached its limit of time before it had tried every likely hop, so a lower path is likelier than usual.", "If the spin changes on the way, to 0 unpaired electrons, the barrier in r²SCAN could be as low as 1.20 eV. The crossing between the spins wasn't calculated.", "If the spin changes on the way, to 0 unpaired electrons, the barrier in HSE06 could be as low as 1.32 eV. The crossing between the spins wasn't calculated. That was in the earlier runs, in which HSE06 also relaxed the structures."]}}, {"method": "HSE06", "program": "dft", "how": "r²SCAN's value, plus the change from r²SCAN to HSE06 in self-consistent single points, in 64 sites at 520 eV with 2×2×2 k-points.", "known_error": "It missed 20 measured barriers in covalent semiconductors by 0.14 eV on average (at worst 0.76 too low).", "barrier_eV": 1.93}, {"method": "RPA+ on r²SCAN's orbitals", "program": "dft", "how": "r²SCAN's value, plus the change from r²SCAN to exact exchange with random-phase correlation and a local short-range correction, evaluated once on r²SCAN's orbitals. That is for the whole cell of 64 sites at 500 eV, without the cores' correlation, at the one k-point (½, ½, 0).", "known_error": "It missed 19 measured barriers in covalent semiconductors by 0.11 eV on average (at worst 0.78 too low). Another k-point moved its change by up to 0.24 eV in a test with a small gap, and by 0.03 or less in four others.", "barrier_eV": 1.9, "each_run_with_its_scf": ["37.4 minutes on 60 vCPUs, with 34 GiB", "48.0 minutes on 60 vCPUs, with 34 GiB"]}, {"method": "RPA+ on HSE06's orbitals", "program": "dft", "how": "HSE06's value, plus the change from HSE06 to exact exchange with random-phase correlation and a local short-range correction, evaluated once on HSE06's orbitals. That is for the whole cell of 64 sites at 500 eV, without the cores' correlation, at the one k-point (½, ½, 0).", "known_error": "It missed 20 measured barriers in covalent semiconductors by 0.11 eV on average (at worst 0.77 too low). Other k-points moved its change by up to 0.05 eV in five hops in Si and Ge.", "barrier_eV": 1.91, "each_run_with_its_scf": ["60.1 minutes on 60 vCPUs, with 48 GiB", "81.0 minutes on 60 vCPUs, with 48 GiB"]}, {"method": "CCSD(T) embedded in RPA+", "program": "dft", "how": "The value in RPA+ on HSE06's orbitals, plus the change when coupled cluster with singles, doubles and perturbative triples replaces it for a region around the defect, in the same cell and at the same k-point. It keeps about 8 to 11 virtual natural orbitals for each occupied one, with an MP2 correction for more. The rest of the crystal stays in RPA+.", "known_error": "It missed 20 measured barriers in covalent semiconductors by 0.11 eV on average (at worst 0.73 too low). A larger region or more virtual orbitals moved it by up to 0.03 eV in five simple closed-shell hops.", "why_null": "It wasn't run, since a region of whole shells, with all the nearest neighbours of the atoms that change, would have over about 33 occupied orbitals, the limit that was set for these machines' memory.", "barrier_eV": null}], "structures": {"about": "r²SCAN's places in the smaller cell, in Å, of the atoms near the change, at the minimum and then at the saddle, where like atoms are paired by nearness. The saddle needn't lie beside the minimum, so the arrows needn't show a single hop, and an atom's periodic image may be nearer to the guest than the place that is shown.", "unit_cell_ang": [[5.667, 0.0, 0.0], [0.0, 5.667, 0.0], [0.0, 0.0, 5.667]], "supercell_ang": [[0.0, -11.334, 0.0], [-11.334, 0.0, 0.0], [0.0, 0.0, -11.334]], "atoms": ["Zr 0.00 0.00 0.00 → -0.72 -0.56 0.71", "As 0.03 -0.02 2.83 → 0.14 -0.02 3.07", "As -2.92 0.01 -0.02 → -3.10 -0.01 -0.14", "As 0.02 -2.81 0.01 → 0.06 -2.91 -0.07", "Ga -1.57 1.58 1.48 → -1.57 1.77 1.53", "Ga 1.49 1.58 -1.58 → 1.41 1.39 -1.42", "Ga -1.58 -1.48 -1.60 → -1.58 -1.44 -1.73", "Ga 1.61 -1.58 1.60 → 1.73 -1.45 1.54", "As 2.84 -0.01 0.01 → 2.90 0.02 -0.01", "As 0.00 2.93 -0.02 → 0.00 2.85 -0.01", "As -0.01 0.01 -2.93 → -0.01 0.02 -2.90"]}, "run_times": ["r²SCAN single point, in the DFT code, 2 runs (65 atoms): 70 to 77 s each on 16 vCPUs (AMD EPYC).", "HSE06 single point, in the DFT code, 2 runs (65 atoms): 655 to 674 s each on 16 vCPUs (AMD EPYC).", "HSE06 single point, in the DFT code (65 atoms): 455 s on 60 vCPUs (Intel Xeon).", "RPA+ single point on r²SCAN's orbitals, in the DFT code, 2 runs (65 atoms): 2,242 to 2,880 s each on 60 vCPUs (Intel Xeon).", "RPA+ single point on HSE06's orbitals, in the DFT code, 2 runs (65 atoms): 3,609 to 4,858 s each on 60 vCPUs (Intel Xeon)."]}